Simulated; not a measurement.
{"property": "binding of a point defect to a dislocation", "host": "Au", "host_structure": "fcc", "dislocation": "1/2⟨110⟩ 60° dislocation", "burgers_vector": "1/2⟨110⟩, 2.89 Å long", "line": "⟨110⟩", "glide_plane": "{111}", "defect": "interstitial H", "series": ["Interstitials at the 1/2⟨110⟩ 60° dislocation in Au, by defect", "Interstitial H at the dislocations of Au, by dislocation", "Interstitial H at the 1/2⟨110⟩ 60° dislocation in fcc elements, by host"], "definition": "The defect's energy in the perfect crystal less that at its best place found at the core, each over the same cell without it, so that a positive value means attraction. The defect is defined by the atoms added and removed, and may take any shape.", "cell": "A periodic cell of 630 atoms, 8.7 Å long along the line, has two straight dislocations of opposite sign. Each lies 22 Å from the nearest other, and the cell was strained to cancel its mean normal stresses across the line, which leaves shear stresses of up to 0.6 GPa. Like dislocations repeat every 44 Å on a glide plane, which makes a split or spread core narrower than a lone one. One dislocation takes the defect.", "method": "Plane-wave PAW DFT in our DFT code, at 0 K, with no vibrations or spin–orbit coupling. Every run has a cutoff of 330 eV (the middle of its fade, and below the program's default for many elements), with our DFT code's larger frozen core for Au, and Gaussian smearing of 0.25 eV. PBEsol relaxed the structures, at its own lattice. The values in r²SCAN and RPBE are single points on those, scaled to each one's own volume. Each supercell's energy follows our DFT code's search for lower electronic states, magnetic ones included. The reference is a perfect supercell of 243 atoms with the same length along the line. Forces are under 0.02 eV/Å, with the atoms over 12 Å across the line from the defect held, on a 1×1×2 k-mesh that is shifted by a quarter step. Half-shifted meshes of 2×2×7 and 3×3×7 in the two cells, run from the same moments with no new search, change PBEsol's binding by -0.04 eV, which is added to each method's value. They also decide between places within 0.08 eV.", "search": "At the core the learned potential PET-MAD made 72 relaxations, from unlike hollows and other places and from random leaps. DFT relaxed 4 structures: the lowest of those. The perfect crystal was searched likewise, with 4 in DFT.", "known_errors": "This kind of calculation narrowly missed its check against measurements. r²SCAN gave 9 of 13 bindings within a factor of 1.5 (median error 18%), while H in Al, N in Fe, O in Ta and Ag in Al were 36 to 70% too weak. Differences between like cases had 13 of 16 signs right, but a median error of 53%, where 50% was allowed. That covers only the hosts Al, Fe, Ni, Cu, Ag, Ta and W. In a test with embedded-atom potentials, this cell bound a vacancy 15% more strongly in Al and 26% more strongly in Cu than a cell over twice as wide. In 5 DFT repeats, a line at least half as long again changed the binding by 0.015 eV (3%) on average. In 11 random cases, a search twice as wide and from another seed changed none by over 0.03 eV (3%). On nine bindings in Al, Cu, Mo and W, eight of them in smaller cells, r²SCAN in VASP differed by 0.012 eV (2%) on average, and by at most 0.035 eV (9%). On 27 in Al, Nb and Ta it differed by 0.029 eV (4%) on average, and most for Fe, whose moments differed too: by 0.12 eV (14%) in Ta, and by 0.23 eV in Nb, where our DFT code found no binding. In 58 tests of r²SCAN, PBEsol and RPBE on small cells, these settings gave forces within 0.5% of those at 600 eV with the default cores.", "binding_energy_eV": {"PBEsol": 0.19, "r²SCAN": 0.13, "RPBE": 0.1}, "agreement": "All find attraction. They span 0.09 eV, or 64% of their mean size.", "by_place": {"about": "PBEsol's binding at each unlike place that it relaxed, on the relaxations' mesh, plus the finer meshes' change of the best place's binding. So the other rows can be 0.1 eV off.", "columns": ["x from the core's middle (Å)", "y", "the clean site's volume (% over the crystal's)", "nearest atoms", "binding (eV)"], "rows": [[5.6, 2.1, 2.3, "3 Au at 1.82–1.88 Å", 0.19], [-2.3, 2.0, 2.0, "3 Au at 1.84–1.85 Å", 0.18]]}, "structures_in_PBEsol": {"about": "Of the main states. Atoms are given in Å from the guest, with z along the line, and at the core y normal to {111}. The crystal's nearest neighbours are 2.89 Å apart. An interstitial's clean site is the six nearest atoms of the clean cell. A Löwdin charge depends on its basis, and suits only a comparison of the two places.", "clean_core": {"atoms_unlike_the_crystal's_by_common_neighbour_analysis_in_2.89_ang_of_line": {"hcp": 7, "other": 5}}, "at_the_core": {"ang_from_the_core's_middle": 6.0, "side": "away from the extra half-plane (stretched)", "clean_site's_Voronoi_volume_percent_over_the_crystal's": 2.3, "nearest_atoms": "3 Au at 1.82–1.88 Å", "host_atoms_that_moved_over_0.3_bonds": 0, "Lowdin_charge_e": -0.21, "moment_added_to_the_cell_muB": 0.0, "atoms": ["H 0.00 0.00 0.00", "Au -1.05 0.08 1.49", "Au -1.04 0.08 -1.53", "Au 1.80 0.12 0.54", "Au 0.50 -2.35 1.07", "Au 0.70 2.39 -1.04", "Au 1.74 0.12 -2.38", "Au 0.50 -2.34 -1.84", "Au -1.92 -2.33 -0.25", "Au -1.97 2.36 0.08", "Au 0.70 2.37 1.87", "Au -3.64 0.04 -0.10", "Au 2.93 -2.24 -0.55", "Au 1.74 0.12 3.41", "Au -1.92 -2.34 2.65", "Au -1.98 2.38 -2.81", "Au 3.33 2.49 0.53", "Au -1.97 2.38 2.98"]}, "in_the_perfect_crystal": {"nearest_atoms": "4 Au at 1.86–1.89 Å", "host_atoms_that_moved_over_0.3_bonds": 0, "Lowdin_charge_e": -0.23, "moment_added_to_the_cell_muB": 0.0, "atoms": ["H 0.00 0.00 0.00", "Au -0.01 1.86 0.00", "Au 0.88 -0.66 1.52", "Au 0.88 -0.66 -1.52", "Au -1.77 -0.65 0.00", "Au 2.50 1.75 1.44", "Au -0.01 1.75 2.89", "Au 2.50 1.75 -1.45", "Au -0.01 1.75 -2.89", "Au -2.51 1.75 1.45", "Au -2.51 1.75 -1.45", "Au -1.68 -0.62 2.89", "Au -1.68 -0.62 -2.89", "Au 3.34 -0.62 0.00", "Au -0.84 -2.98 1.45", "Au -0.84 -2.98 -1.45", "Au 1.67 -2.99 0.00"]}}, "run_times": ["PBEsol relaxation of the host alone in the dipole's cell, with a search for lower electronic states, in our DFT code (630 atoms): 240 s on one H200.", "a search of a defect's sites and shapes, with the learned potential PET-MAD, 2 runs (243 to 630 atoms): 181 to 392 s each on 16 vCPUs (AMD EPYC).", "PBEsol relaxation of the defect in the dipole's cell, with a search for lower electronic states, in our DFT code, 4 runs (631 atoms): 159 to 170 s each on one H100.", "PBEsol single point of the host alone in the dipole's cell, on a finer mesh, in our DFT code (630 atoms): 78 s on one H200.", "PBEsol single point of the defect in the dipole's cell, on a finer mesh, in our DFT code, 2 runs (631 atoms): 157 to 178 s each on one H100.", "r²SCAN single point of the defect in the dipole's cell, with a search for lower electronic states, in our DFT code (631 atoms): 217 s on one H100.", "r²SCAN single point of the host alone in the dipole's cell, with a search for lower electronic states, in our DFT code (630 atoms): 214 s on one H100.", "RPBE single point of the defect in the dipole's cell, with a search for lower electronic states, in our DFT code (631 atoms): 143 s on one H100.", "RPBE single point of the host alone in the dipole's cell, with a search for lower electronic states, in our DFT code (630 atoms): 135 s on one H100.", "PBEsol relaxation of the host alone in the perfect supercell, with a search for lower electronic states, in our DFT code (243 atoms): 644 s on 16 vCPUs (AMD EPYC).", "PBEsol relaxation of the defect in the perfect supercell, with a search for lower electronic states, in our DFT code, 4 runs (244 atoms): 26 to 27 s each on one H100.", "PBEsol single point of the host alone in the perfect supercell, on a finer mesh, in our DFT code (243 atoms): 26 s on one H100.", "PBEsol single point of the defect in the perfect supercell, on a finer mesh, in our DFT code (244 atoms): 26 s on one H100.", "r²SCAN single point of the defect in the perfect supercell, with a search for lower electronic states, in our DFT code (244 atoms): 32 s on one H100.", "r²SCAN single point of the host alone in the perfect supercell, with a search for lower electronic states, in our DFT code (243 atoms): 846 s on 16 vCPUs (AMD EPYC).", "RPBE single point of the defect in the perfect supercell, with a search for lower electronic states, in our DFT code (244 atoms): 21 s on one H100.", "RPBE single point of the host alone in the perfect supercell, with a search for lower electronic states, in our DFT code (243 atoms): 603 s on 16 vCPUs (AMD EPYC)."]}